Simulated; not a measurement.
{"material": "P6₃/mmc Lu(0001) on Pmn2₁ Te₂SO₇(110)", "family": "metals on semiconductors and insulators", "design": {"substrate": "Te2SO7", "film": "Lu", "fit": 1}, "method": "Our DFT code. r²SCAN+rVV10 with PAW at 480 eV and a dipole correction, on two stoichiometric slabs that meet at one interface, in vacuum. A metal's slab is about 12 Å thick, and another's about 18 to 22 Å, or less in the densest crystals. The learned potential PET-MAD, with D3, thins the strained film, relaxes each slab's far face, and searches the placings of a few stored endings. It moves a magnetic metal, and some other magnets, only as a whole, and those thin as a usual metal does. For up to three pairs of endings, DFT then relaxes up to 6 Å on each side of the interface, with the rest of the film rigid, and the same atoms of each slab alone. The values are those of the pair with the highest work of separation less the cost of its two cuts, which is the potential's less what the bare slabs gain in DFT. Band edges are the unstrained bulk crystals' in HSE06, plus spin–orbit shifts from r²SCAN in VASP where an element is as heavy as Cu (in a magnet, only with Se, Br, Te or I). They are lined up by the atoms' potentials in each slab's middle, and followed to the interface along any field there. Where a metal's carriers enter r²SCAN's own bands, they are read just behind the relaxed atoms. The crystals were relaxed once beforehand in VASP's r²SCAN+rVV10, and PET-MAD ranked their faces.", "check_against_measurements": {"summary": "The barriers were compared with published measurements on 249 pairs, whatever face was measured and with a pair's two barriers related by its measured gap, and were 0.45 eV off for electrons and 0.53 for holes (root mean square), with the largest misses on wide gaps. Their differences between two substrates under one metal beat predicting none, though for electrons only narrowly without the gaps of over 5 eV, but those between two metals on one substrate didn't: they were 0.44 eV off against 0.38, though 70% of those measured at 0.2 eV or more had the right sign. The works were compared with those of 62 pairs, mostly from liquid drops on ceramics or glass and then raised by 28% (the median by which the solid metals' calculated surface energies exceed their liquids' measured surface tensions), and were 0.76 J/m² too high on average, most of all on nitrides, SiC and diamond, and their differences were worse than predicting none (1.04 against 0.54 J/m²). The dipole is unchecked. Where two metals' barriers were calculated to differ by 0.65 eV or more, the measured difference was typically a third of that, so a ranking of metals is the calculation's, and may not hold in real contacts. The 25 electron barriers that were calculated at 0.6 eV or less, with 1.5 eV or more for holes, were 0.5 eV too low on average. About a fifth of the library was added after this comparison: most of its magnets, ordered alloys and semimetals, every crystal of over 24 atoms, and those with Pr, Nd or a noble gas. Eleven electron barriers with those metals, seven of them Cr's, were then 0.77 eV off, or 0.43 without Cr on BN, which was 2.2 eV too low. Three more were stopped unfinished.", "properties": {"electron barrier": {"bar": "missed, with an error in a change of substrate of 0.63 eV, against a bar of 0.40 and 1.31 for predicting no change", "least_change_taken_as_resolved": "0.65 eV"}, "hole barrier": {"bar": "missed, with an error in a change of substrate of 0.80 eV, against a bar of 0.40 and 1.71 for predicting no change", "least_change_taken_as_resolved": "0.8 eV"}}, "failed": {"a barrier's change between two metals on one substrate": "an error of 0.44 eV, against a bar of 0.40 and 0.38 for predicting no change", "work of separation": "an error in a change of 1.04 J/m², against a bar of 0.45 and 0.54 for predicting no change"}}, "known_limit": "Against measurements of liquid metals on crystals with a gap, this method's works of separation did worse than predicting no change. They are those of ideal, clean faces, and can be many times the measured ones, above all on diamond, SiC and nitrides. Where our DFT code holds a lanthanide's 4f shell in the core, it uses pslibrary's PAW files with an added f projector. That projector was set by agreement with VASP, so a repeat in VASP isn't wholly independent.", "no_result": "In the learned potential PET-MAD the two crystals' atoms mix at once, so the search found no abrupt interface.", "run_times": ["r²SCAN+rVV10 potentials and edges of a bulk crystal in our DFT code (20 atoms): 8 s on 16 vCPUs (AMD EPYC).", "HSE06 band edges of a bulk crystal in our DFT code (20 atoms): 12 s on 16 vCPUs (Intel Xeon)."]}